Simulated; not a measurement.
{"property": "ideal tensile strength", "host": "PtCoO2", "host_structure": "delafossite", "load": "tension along [2 -1 -1 0]", "series": ["Ideal strengths of delafossite PtCoO2", "The ideal strength of delafossite crystals in tension along [2 -1 -1 0]"], "definition": "The crystal is stretched along [2 -1 -1 0], which is z, with its atoms and the other five stresses relaxed. The x axis is along [0 1 -1 0]. The ideal strength is the first peak of the true stress against the engineering strain, along a path that keeps the cell's periodicity and the symmetry that the load leaves. It is an upper bound for a crystal with no defects, and real ones usually fail far below it.", "method": "r²SCAN, PBEsol and RPBE each relaxed the crystal and followed its own path, in VASP 6.6.1 (a patched build), in a cell of 4 atoms with 5,324 k-points and Methfessel–Paxton smearing of 0.2 eV. All values are from plane waves to 600 eV and the PAW datasets Pt_sv_GW, Co_sv_GW and O_GW_new. Stresses were corrected for the basis's Pulay stress. An optimiser of ours relaxed whatever the load's symmetry leaves free, until what was left should change the stress by about 1% or 0.02 GPa, though a point, even the peak, can be some 6% high where the crystal is about to give way. The highest point was then nudged, within that symmetry, and relaxed again more tightly. A fall of under 2% or 0.12 GPa isn't counted as a peak. The peak is the highest calculated point, so its strain can be off by half a step, and its stress can be about 2% low. The runs had no spin. r²SCAN's path was tested near its highest stress, and further back if it was unstable there. The test took the phonons by finite displacements (Phonopy), at the 3 wavevectors of a supercell of 12 atoms with 500 k-points, and long waves in every direction from the elastic constants under that stress. It misses instabilities at other wavevectors, and any that has healed by that strain. Wavevectors are in the conventional cell's reciprocal vectors. There is no spin–orbit coupling, zero-point motion or temperature.", "known_errors": "On the cases calculated so far, the main method missed its check against published measurements, most of them taken from abstracts or at second hand: the limit in tension should be at least the strength of the best whiskers, nanowires and sheets, and was 2.4 times that at the median of 31 axes. But it was over 10% below in 5, mostly fcc metals along [1 1 0], whose measurements are themselves doubtful. Over all, the order was right in 84% of the pairs whose measurements differ by over 30%. In a sample of cases, a finer k-mesh with less smearing moved most peaks by under 1%, but several metals' by up to 7%. Where a curve pauses, the mesh can also decide whether that pause counts as the first peak, and so change the value severalfold. Single points in a second code, our DFT code, on the same structures gave most peak stresses within 2%, and all over 1 GPa within 6%. A metal's first slope is less certain than its peak. ", "doubts": ["Some of these results are doubtful; see the notes after them."], "peak_stress_GPa": {"r2SCAN": 42.1, "PBEsol": 34.9, "RPBE": 28.2}, "agreement": "The methods span 13.9 GPa, or 40% of their mean size.", "strain_at_the_peak_percent": {"r2SCAN": 30.0, "PBEsol": 25.0, "RPBE": 25.0}, "how_the_path_ends": {"r2SCAN, PBEsol and RPBE": "The stress passes through a smooth peak."}, "earlier_instability": "In r²SCAN no tested phonon or long wave is clearly unstable at a strain of 25.0%, where the stress is 97% of its highest.", "peak_stress_over_modulus_under_this_load_r2SCAN": 0.139, "unstrained_crystal": {"space_group": "R-3m (166)", "conventional_cell_to_which_the_indices_refer": {"r2SCAN": {"a_ang": 2.823, "c_ang": 17.803, "gamma": 120.0}, "PBEsol": {"a_ang": 2.81, "c_ang": 17.712, "gamma": 120.0}, "RPBE": {"a_ang": 2.881, "c_ang": 18.02, "gamma": 120.0}}, "modulus_under_this_load_from_the_elastic_constants_r2SCAN_GPa": 303, "the_same_from_a_parabola_through_the_path's_first_three_points_r2SCAN_GPa": 299, "structure_r2SCAN": {"cell_ang": [[0.815, 5.934, 1.411], [0.815, 5.934, -1.411], [-1.63, 5.934, 0.0]], "atoms_ang": ["Pt 0.000 0.000 0.000", "Co 0.000 8.902 0.000", "O 0.000 1.999 0.000", "O 0.000 15.804 0.000"]}}, "path_r2SCAN": {"columns": ["strain_percent", "stress_GPa", "energy_meV_per_atom", "volume_change_percent", "strain_along_x_percent", "strain_along_y_percent", "the_Co–O_bond_that_stretches_most_ang"], "rows": ["0.0 | 0.0 | 0.0 | 0.0 | 0.0 | 0.0 | 1.896", "1.0 | 2.92 | 0.9 | 0.5 | -0.4 | -0.1 | 1.9", "2.5 | 7.03 | 5.6 | 1.2 | -0.9 | -0.3 | 1.908", "5.0 | 13.5 | 21.6 | 2.5 | -1.7 | -0.7 | 1.924", "7.5 | 19.1 | 47.0 | 3.8 | -2.5 | -0.9 | 1.941", "10.0 | 23.7 | 79.7 | 5.1 | -3.4 | -1.1 | 1.96", "12.5 | 27.8 | 118.6 | 6.3 | -4.3 | -1.3 | 1.981", "15.0 | 31.6 | 163.2 | 7.6 | -5.1 | -1.4 | 2.004", "17.5 | 34.8 | 212.5 | 9.0 | -5.8 | -1.5 | 2.028", "20.0 | 37.3 | 265.6 | 10.3 | -6.6 | -1.6 | 2.054", "22.5 | 39.3 | 321.5 | 11.7 | -7.4 | -1.5 | 2.08", "25.0 | 40.7 | 379.4 | 13.0 | -8.2 | -1.5 | 2.108", "27.5 | 41.5 | 438.7 | 14.3 | -9.0 | -1.5 | 2.137", "30.0 | 42.1 | 498.4 | 15.6 | -9.8 | -1.4 | 2.166", "32.5 | 42.0 | 557.8 | 16.9 | -10.6 | -1.3 | 2.197", "35.0 | 41.3 | 616.2 | 18.1 | -11.5 | -1.1 | 2.228", "37.5 | 40.1 | 672.7 | 19.1 | -12.5 | -1.0 | 2.26"]}, "tests_of_stability_r2SCAN": {"columns": ["strain_percent", "lowest_phonon", "stiffness_of_the_softest_long_wave_GPa"], "rows": ["25.0 | 2.04 THz at Γ | 27.3"]}, "path_PBEsol_strain_percent_and_stress_GPa": "0.0 0.01; 1.0 2.79; 2.5 6.66; 5.0 12.5; 7.5 17.8; 10.0 22.1; 12.5 26.0; 15.0 29.6; 17.5 32.1; 20.0 33.5; 22.5 34.4; 25.0 34.9; 27.5 34.8; 30.0 34.6; 32.5 33.9", "path_RPBE_strain_percent_and_stress_GPa": "0.0 0.0; 1.0 2.31; 2.5 5.57; 5.0 10.6; 7.5 14.9; 10.0 18.5; 12.5 21.7; 15.0 24.6; 17.5 26.4; 20.0 27.6; 22.5 28.1; 25.0 28.2; 27.5 28.0; 30.0 27.5", "at_the_highest_stress_r2SCAN": {"space_group": "C2/m (12)", "stresses_xx_yy_zz_yz_xz_xy_GPa_tension_positive": [-0.03, -0.01, 42.1, 0.0, 0.0, 0.02], "bonds_in_the_cell_with_their_lengths_unstrained_and_here_ang": ["4 Co–O: 1.90 to 2.17", "2 Pt–O: 2.00 to 1.97", "2 Co–O: 1.90 to 1.83"], "structure": {"cell_ang": [[0.729, 5.852, 1.835], [0.729, 5.852, -1.835], [-1.475, 5.855, 0.0]], "atoms_ang": ["Pt 0.000 0.000 0.000", "Co -0.009 8.780 0.000", "O -0.099 1.969 0.000", "O 0.081 15.590 0.000"]}}, "notes_on_the_results": {"doubts": ["At the highest stress, r²SCAN has a state with moments of up to 2.09 μB that is 69.8 meV an atom lower. On the same structure its stress is about 21.3 GPa, against 42.1 without spin."]}, "run_times": ["r²SCAN relaxation of the crystal, in VASP (4 atoms): 6,281 s on 16 vCPUs (AMD EPYC).", "r²SCAN relaxations along the path, in VASP, 17 runs (4 atoms): 1,531 to 4,415 s each on 16 vCPUs (AMD EPYC, Intel Xeon).", "r²SCAN single point at the peak, and a trial of moments, in VASP (4 atoms): 5,681 s on 16 vCPUs (Intel Xeon).", "r²SCAN phonons and stiffness of the unstrained crystal, in VASP (32 atoms): 22,927 s on 32 vCPUs (AMD EPYC).", "r²SCAN phonons and stiffness of the strained crystal, in VASP (12 atoms): 11,035 s on 32 vCPUs (Intel Xeon).", "PBEsol relaxation of the crystal, in VASP (4 atoms): 387 s on 16 vCPUs (AMD EPYC).", "PBEsol relaxations along the path, in VASP, 6 runs (4 atoms): 995 to 1,651 s each on 16 vCPUs (AMD EPYC, Intel Xeon).", "RPBE relaxation of the crystal, in VASP (4 atoms): 739 s on 16 vCPUs (AMD EPYC).", "RPBE relaxations along the path, in VASP, 6 runs (4 atoms): 1,061 to 1,565 s each on 16 vCPUs (AMD EPYC, Intel Xeon)."]}